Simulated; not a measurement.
{"material": "I4/mmm WSi₂(001) on Pm-3m RbAu(110)", "family": "metals on semiconductors and insulators", "design": {"substrate": "RbAu", "film": "WSi2", "fit": 1}, "method": "One abrupt interface between two stoichiometric slabs in vacuum, at 0 K, with the film strained to the substrate. Indices are on the axes of each space group's standard setting. Each crystal was relaxed beforehand in r²SCAN+rVV10 in VASP. The learned potential PET-MAD ranked its faces and endings, and with D3 chose the arrangement, and but for magnetic metals and some other magnets set the film's thinning and inner displacements and each slab's far face, which DFT holds as they are. r²SCAN+rVV10 in our DFT code (PAW, 480 eV, dipole correction) relaxed up to 6 Å on each side of the interface, and the same atoms of each slab alone, for up to three pairs of endings. The values are those of the pair with the highest work of separation less the cost of its two cuts, which is the potential's less what the bare slabs gain in DFT. Band edges are those of the unstrained bulk crystals in HSE06, plus any spin–orbit shift from r²SCAN in VASP, lined up by the atoms' potentials in each slab's middle, and followed to the interface along any field there.", "check_against_measurements": {"summary": "The barriers were compared with published measurements on 249 pairs, whatever face was measured and with a pair's two barriers related by its measured gap, and were 0.45 eV off for electrons and 0.53 for holes (root mean square), with the largest misses on wide gaps. Their differences between two substrates under one metal beat predicting none, though for electrons only narrowly without the gaps of over 5 eV, but those between two metals on one substrate didn't: they were 0.44 eV off against 0.38, though 70% of those measured at 0.2 eV or more had the right sign. The works were compared with those of 62 pairs, mostly from liquid drops on ceramics or glass and then raised by 28% (the median by which the solid metals' calculated surface energies exceed their liquids' measured surface tensions), and were 0.76 J/m² too high on average, most of all on nitrides, SiC and diamond, and their differences were worse than predicting none (1.04 against 0.54 J/m²). The dipole is unchecked. Where two metals' barriers were calculated to differ by 0.65 eV or more, the measured difference was typically a third of that, so a ranking of metals is the calculation's, and may not hold in real contacts. The 25 electron barriers that were calculated at 0.6 eV or less, with 1.5 eV or more for holes, were 0.5 eV too low on average. About a fifth of the library was added after this comparison: most of its magnets, ordered alloys and semimetals, every crystal of over 24 atoms, and those with Pr, Nd or a noble gas. Eleven electron barriers with those metals, seven of them Cr's, were then 0.77 eV off, or 0.43 without Cr on BN, which was 2.2 eV too low. Three more were stopped unfinished.", "properties": {"electron barrier": {"bar": "missed, with an error in a change of substrate of 0.63 eV, against a bar of 0.40 and 1.31 for predicting no change", "least_change_taken_as_resolved": "0.65 eV"}, "hole barrier": {"bar": "missed, with an error in a change of substrate of 0.80 eV, against a bar of 0.40 and 1.71 for predicting no change", "least_change_taken_as_resolved": "0.8 eV"}}, "failed": {"a barrier's change between two metals on one substrate": "an error of 0.44 eV, against a bar of 0.40 and 0.38 for predicting no change", "work of separation": "an error in a change of 1.04 J/m², against a bar of 0.45 and 0.54 for predicting no change"}}, "known_limit": "Against measurements of liquid metals on crystals with a gap, this method's works of separation did worse than predicting no change. They are those of ideal, clean faces, and can be many times the measured ones, above all on diamond, SiC and nitrides.", "warnings": ["Nothing tests how far the two crystals would react in time, or whether this interface could be grown. Other faces, endings or oxygen contents can give very different values."], "caution": "Some of these results are doubtful; see the notes after them.", "substrate": {"formula": "RbAu", "space_group": "Pm-3m", "lattice_lengths_A": [4.047, 4.047, 4.047], "face": "(110)", "cells_in_the_ending": 1, "outer_planes_before_relaxing": "RbAu, RbAu at 2.9 Å", "on_the_relaxed_bare_face": "each element's outermost atom lies at a depth of 0.0 Å for Rb and 0.2 Å for Au", "hse06_gap_eV": 0.18, "r2scan_rvv10_gap_without_spin_orbit_coupling_eV": 0.38, "spin_orbit_coupling_included": true, "bare_ionisation_energy_eV": 2.87, "bare_electron_affinity_eV": 2.69}, "film": {"formula": "WSi2", "space_group": "I4/mmm", "lattice_lengths_A": [3.204, 3.204, 7.795], "face": "(001)", "cells_in_the_ending": 1, "outer_planes_before_relaxing": "Si, W at 1.3 Å, Si at 2.6 Å", "on_the_relaxed_bare_face": "each element's outermost atom lies at a depth of 0.0 Å for Si and 1.3 Å for W", "note": "The lattice lengths are the unstrained crystal's, and the bare levels the strained film's.", "bare_work_function_eV": 4.62}, "fit": "9 cells of WSi₂(001) on 4 of RbAu(110), with [130] along [1-12], in 92.6 Å² and 145 atoms; the film is strained by +3.1% and −2.8% in the plane and +0.0% along its normal", "values": {"electron_barrier_eV": 0.01, "hole_barrier_eV": 0.17, "work_of_separation_J_per_m2": 1.44, "shortest_distance_across_A": 2.41, "interface_dipole_eV": 1.92}, "standard_errors": {"electron_barrier_eV": 0.2, "hole_barrier_eV": 0.2, "interface_dipole_eV": 0.2}, "definitions": {"electron_barrier_eV": "The substrate's conduction edge less the Fermi level.", "hole_barrier_eV": "The Fermi level less the substrate's valence edge.", "work_of_separation_J_per_m2": "The energy to part the interface into two relaxed slabs, with the film still strained.", "shortest_distance_across_A": "The shortest distance between an atom of the substrate and one of the film.", "interface_dipole_eV": "How far joining raises the film's levels against the substrate's, from where a common vacuum level puts them.", "standard_errors": "Rough allowances for tied endings, a field in a slab, charge in r²SCAN's bands or a semimetal's gap on the k-mesh. They aren't statistical, and leave out the method's own error."}, "search": ["the learned potential PET-MAD, with D3's dispersion, relaxed 32 placings, and has a work of separation of 1.35 J/m² for this one", "RbAu ends, before relaxing and in one cell of its face, in RbAu, RbAu at 2.9 Å", "WSi₂ ends, before relaxing and in one cell of its face, in Si, W at 1.3 Å, Si at 2.6 Å"], "other_endings": [], "bonding": "shortest distance across 2.41 Å (Si–Au, the film's atom first); contacts within 1.17 times their covalent radii and 0.7 Å of both atoms' shortest: Si–Au 13.0 per nm² at 2.41–2.75 Å, W–Au 2.2 per nm² at 2.96 Å, Si–Rb 2.2 per nm² at 3.35 Å, W–Rb 1.1 per nm² at 4.12 Å", "structure": {"cell_A": [[8.093, 5.723, 0.0], [-8.093, 5.723, 0.0], [0.0, 0.0, 46.08]], "symbols": "Rb Au Rb Au Rb Au Rb Au Rb Au Rb Au Rb Au Rb Au Rb Au Rb Au Rb Au Rb Au Rb Au Rb Au Rb Au Rb Au Rb Au Rb Au Rb Au Rb Au Rb Au Rb Au Rb Au Rb Au Rb Au Rb Au Rb Au Rb Au Rb Au Rb Au Rb Au Rb Au Si W Si Si W Si Si W Si Si W Si Si W Si Si W Si Si W Si Si W Si Si W Si Si W Si Si W Si Si W Si Si W Si Si W Si Si W Si Si W Si Si W Si Si W Si Si W Si Si W Si Si W Si Si W Si Si W Si Si W Si Si W Si Si W Si Si W Si", "substrate_atoms": 64, "positions_from_the_learned_potential_A": [[4.04, 2.87, 6.67], [-2.03, 5.73, 6.86], [-4.05, 5.73, 9.61], [-2.03, 8.59, 9.53], [4.05, 2.86, 12.41], [-2.02, 5.72, 12.41], [-4.05, 5.72, 15.27], [-2.02, 8.58, 15.27], [4.05, 2.86, 18.13], [-2.02, 5.72, 18.13], [-4.05, 5.72, 21.0], [-2.02, 8.58, 21.0], [4.08, 2.91, 23.95], [-2.02, 5.74, 23.67], [-4.03, 5.78, 26.35], [-2.09, 8.5, 27.43], [-0.0, 2.87, 6.67], [-6.08, 5.73, 6.86], [-0.0, 0.0, 9.61], [2.02, 2.87, 9.53], [-0.0, 2.86, 12.41], [-6.07, 5.72, 12.41], [0.0, 0.0, 15.27], [2.02, 2.86, 15.27], [-0.0, 2.86, 18.13], [-6.07, 5.72, 18.13], [0.0, 0.0, 21.0], [2.02, 2.86, 21.0], [0.02, 2.89, 23.92], [-6.06, 5.77, 23.68], [0.1, 0.15, 26.43], [2.14, 3.06, 27.6], [-0.0, 8.59, 6.67], [2.02, 5.73, 6.86], [-0.0, 5.73, 9.61], [2.02, 8.59, 9.53], [-0.0, 8.58, 12.41], [2.02, 5.72, 12.41], [-0.0, 5.72, 15.27], [2.02, 8.58, 15.27], [-0.0, 8.58, 18.13], [2.02, 5.72, 18.13], [-0.0, 5.72, 21.0], [2.02, 8.58, 21.0], [-0.0, 8.62, 24.03], [1.98, 5.75, 23.72], [-0.1, 5.62, 26.43], [2.11, 8.73, 27.44], [-4.05, 2.87, 6.67], [6.06, 5.73, 6.86], [4.04, 5.73, 9.61], [-2.03, 2.87, 9.53], [-4.05, 2.86, 12.41], [6.07, 5.72, 12.41], [4.05, 5.72, 15.27], [-2.02, 2.86, 15.27], [-4.05, 2.86, 18.13], [6.07, 5.72, 18.13], [4.05, 5.72, 21.0], [-2.02, 2.86, 21.0], [4.02, 8.6, 23.94], [6.1, 5.79, 23.71], [4.04, 5.74, 26.4], [-2.16, 2.72, 27.6], [3.59, 7.96, 39.41], [-2.26, 2.55, 38.12], [3.59, 7.96, 36.88], [-2.26, 2.55, 35.57], [3.58, 7.96, 34.29], [-2.26, 2.55, 33.01], [3.57, 7.96, 31.68], [-2.26, 2.56, 30.53], [3.7, 7.94, 29.1], [1.79, 5.42, 39.41], [4.03, 5.73, 38.12], [1.79, 5.41, 36.88], [4.03, 5.73, 35.57], [1.78, 5.41, 34.29], [4.03, 5.73, 32.99], [1.79, 5.42, 31.67], [4.03, 5.73, 30.42], [1.82, 5.3, 29.11], [-0.01, 2.87, 39.41], [2.24, 3.19, 38.12], [-0.01, 2.87, 36.88], [2.23, 3.19, 35.57], [-0.01, 2.87, 34.29], [2.24, 3.19, 33.01], [-0.01, 2.87, 31.69], [2.23, 3.18, 30.53], [-0.01, 2.87, 29.05], [0.89, 9.87, 39.41], [-4.96, 4.46, 38.12], [0.89, 9.86, 36.88], [-4.96, 4.46, 35.57], [0.88, 9.87, 34.29], [-4.96, 4.46, 32.98], [0.89, 9.85, 31.68], [-4.95, 4.46, 30.42], [0.86, 9.88, 29.16], [-0.91, 7.32, 39.41], [1.34, 7.64, 38.12], [-0.91, 7.32, 36.88], [1.33, 7.64, 35.57], [-0.91, 7.32, 34.29], [1.34, 7.63, 32.98], [-0.92, 7.33, 31.68], [1.34, 7.63, 30.42], [-0.89, 7.32, 29.16], [-2.71, 4.78, 39.41], [-0.46, 5.1, 38.12], [-2.71, 4.78, 36.88], [-0.46, 5.1, 35.57], [-2.71, 4.78, 34.29], [-0.46, 5.09, 32.99], [-2.71, 4.79, 31.68], [-0.45, 5.08, 30.43], [-2.66, 4.71, 29.13], [6.29, 6.05, 39.41], [0.44, 0.65, 38.12], [6.28, 6.05, 36.88], [0.44, 0.64, 35.57], [6.28, 6.05, 34.29], [0.43, 0.65, 32.99], [6.28, 6.04, 31.68], [0.42, 0.66, 30.42], [6.25, 6.17, 29.1], [4.49, 3.51, 39.41], [-1.36, 9.55, 38.12], [4.48, 3.51, 36.88], [-1.36, 9.55, 35.57], [4.48, 3.51, 34.29], [-1.37, 9.55, 32.98], [4.49, 3.5, 31.67], [-1.37, 9.56, 30.42], [4.38, 3.51, 29.09], [-5.4, 6.69, 39.41], [-3.16, 7.01, 38.12], [-5.41, 6.69, 36.88], [-3.16, 7.0, 35.57], [-5.41, 6.69, 34.29], [-3.16, 7.0, 32.98], [-5.41, 6.67, 31.68], [-3.18, 7.0, 30.42], [-5.46, 6.76, 29.12]], "relaxed_positions_A": [[4.04, 2.87, 6.67], [-2.03, 5.73, 6.86], [-4.05, 5.73, 9.61], [-2.03, 8.59, 9.53], [4.05, 2.86, 12.41], [-2.02, 5.72, 12.41], [-4.05, 5.72, 15.27], [-2.02, 8.58, 15.27], [4.05, 2.86, 18.13], [-2.02, 5.72, 18.13], [-4.05, 5.72, 21.0], [-2.02, 8.58, 21.0], [4.06, 2.9, 23.91], [-2.02, 5.75, 23.63], [-4.05, 5.75, 26.32], [-2.2, 8.44, 27.52], [-0.0, 2.87, 6.67], [-6.08, 5.73, 6.86], [-0.0, 0.0, 9.61], [2.02, 2.87, 9.53], [0.0, 2.86, 12.41], [-6.07, 5.72, 12.41], [0.0, 0.0, 15.27], [2.02, 2.86, 15.27], [0.0, 2.86, 18.13], [-6.07, 5.72, 18.13], [0.0, 0.0, 21.0], [2.02, 2.86, 21.0], [0.0, 2.88, 23.87], [-6.08, 5.76, 23.64], [0.08, 0.16, 26.41], [2.13, 3.01, 27.63], [-0.0, 8.59, 6.67], [2.02, 5.73, 6.86], [-0.0, 5.73, 9.61], [2.02, 8.59, 9.53], [0.0, 8.58, 12.41], [2.02, 5.72, 12.41], [0.0, 5.72, 15.27], [2.02, 8.58, 15.27], [0.0, 8.58, 18.13], [2.02, 5.72, 18.13], [0.0, 5.72, 21.0], [2.02, 8.58, 21.0], [-0.0, 8.61, 24.02], [1.99, 5.75, 23.68], [-0.09, 5.6, 26.41], [2.19, 8.77, 27.52], [-4.05, 2.87, 6.67], [6.06, 5.73, 6.86], [4.04, 5.73, 9.61], [-2.03, 2.87, 9.53], [-4.05, 2.86, 12.41], [6.07, 5.72, 12.41], [4.05, 5.72, 15.27], [-2.02, 2.86, 15.27], [-4.05, 2.86, 18.13], [6.07, 5.72, 18.13], [4.05, 5.72, 21.0], [-2.02, 2.86, 21.0], [4.03, 8.6, 23.91], [6.1, 5.76, 23.68], [4.04, 5.74, 26.38], [-2.15, 2.75, 27.63], [3.59, 7.96, 39.49], [-2.26, 2.56, 38.21], [3.59, 7.96, 36.96], [-2.26, 2.55, 35.66], [3.59, 7.96, 34.37], [-2.26, 2.55, 33.08], [3.59, 7.96, 31.75], [-2.26, 2.57, 30.58], [3.73, 7.92, 29.16], [1.79, 5.42, 39.49], [4.04, 5.74, 38.21], [1.79, 5.42, 36.96], [4.04, 5.73, 35.66], [1.79, 5.42, 34.37], [4.04, 5.73, 33.06], [1.8, 5.41, 31.73], [4.04, 5.73, 30.49], [1.87, 5.29, 29.1], [-0.01, 2.88, 39.49], [2.24, 3.19, 38.21], [-0.01, 2.87, 36.96], [2.24, 3.19, 35.66], [-0.01, 2.87, 34.37], [2.24, 3.19, 33.08], [-0.01, 2.87, 31.76], [2.24, 3.18, 30.58], [-0.01, 2.87, 29.09], [0.89, 9.87, 39.49], [-4.95, 4.46, 38.21], [0.89, 9.87, 36.96], [-4.96, 4.46, 35.66], [0.89, 9.87, 34.37], [-4.95, 4.46, 33.05], [0.89, 9.85, 31.74], [-4.94, 4.47, 30.47], [0.87, 9.88, 29.2], [-0.9, 7.33, 39.49], [1.34, 7.64, 38.21], [-0.91, 7.32, 36.96], [1.34, 7.64, 35.66], [-0.91, 7.32, 34.37], [1.34, 7.64, 33.05], [-0.91, 7.34, 31.74], [1.35, 7.62, 30.49], [-0.9, 7.31, 29.2], [-2.7, 4.78, 39.49], [-0.46, 5.1, 38.21], [-2.71, 4.78, 36.96], [-0.46, 5.1, 35.66], [-2.71, 4.78, 34.37], [-0.46, 5.09, 33.06], [-2.7, 4.8, 31.74], [-0.43, 5.09, 30.46], [-2.61, 4.74, 29.15], [6.29, 6.05, 39.49], [0.44, 0.65, 38.21], [6.29, 6.05, 36.96], [0.44, 0.65, 35.66], [6.28, 6.05, 34.37], [0.43, 0.65, 33.06], [6.27, 6.06, 31.73], [0.41, 0.66, 30.46], [6.2, 6.19, 29.1], [4.49, 3.51, 39.49], [-1.36, 9.55, 38.21], [4.49, 3.51, 36.96], [-1.36, 9.55, 35.66], [4.48, 3.51, 34.37], [-1.36, 9.56, 33.05], [4.48, 3.51, 31.75], [-1.37, 9.57, 30.49], [4.35, 3.55, 29.16], [-5.4, 6.69, 39.49], [-3.16, 7.01, 38.21], [-5.4, 6.69, 36.96], [-3.16, 7.0, 35.66], [-5.41, 6.69, 34.37], [-3.16, 7.01, 33.05], [-5.42, 6.67, 31.74], [-3.18, 7.0, 30.47], [-5.51, 6.73, 29.15]], "largest_force_eV_per_A": 0.067}, "notes_on_the_results": {"warnings": ["The Fermi level has reached r²SCAN's own conduction band, whose carriers hold it back, so the barriers are less sure. The edges are read just behind the relaxed atoms."]}, "run_times": ["structure search with the learned potential PET-MAD and D3 (145 atoms): 164 s on 16 vCPUs (AMD EPYC).", "r²SCAN+rVV10 potentials and edges of a bulk crystal in our DFT code (2 atoms): 3 s on 16 vCPUs (AMD EPYC).", "HSE06 band edges of a bulk crystal in our DFT code (2 atoms): 4 s on 16 vCPUs (AMD EPYC).", "r²SCAN+rVV10 relaxation of a slab in our DFT code, 3 runs (64 to 145 atoms): 24 to 433 s each on 16 vCPUs (AMD EPYC, Intel Xeon).", "r²SCAN+rVV10 single point of a slab in our DFT code, 3 runs (64 to 145 atoms): 96 to 613 s each on 16 vCPUs (AMD EPYC, Intel Xeon)."]}